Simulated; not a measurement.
{"material": "F-43m BN(110) on P-3m1 Li₂CeN₂(10-11)", "family": "junctions of semiconductors and insulators", "design": {"substrate": "Li2CeN2", "film": "BN F-43m", "fit": 1}, "method": "One abrupt interface between two stoichiometric slabs in vacuum, at 0 K, with the film strained to the substrate. Indices are on the axes of each space group's standard setting. Each crystal was relaxed beforehand in r²SCAN+rVV10 in VASP. The learned potential PET-MAD ranked its faces and endings, and with D3 chose the arrangement, and but for magnetic metals and some other magnets set the film's thinning and inner displacements and each slab's far face, which DFT holds as they are. r²SCAN+rVV10 in our DFT code (PAW, 480 eV, dipole correction) relaxed up to 6 Å on each side of the interface, and the same atoms of each slab alone, for up to three pairs of endings. The values are those of the pair with the highest work of separation less the cost of its two cuts, which is the potential's less what the bare slabs gain in DFT. Band edges are those of the unstrained bulk crystals in HSE06, plus any spin–orbit shift from r²SCAN in VASP, lined up by the atoms' potentials in each slab's middle, and followed to the interface along any field there.", "check_against_measurements": {"summary": "The valence offsets were compared with published measurements on 103 pairs, whatever face was measured, and the conduction offsets on 40, many of them derived from measured gaps. They were 0.91 and 0.93 eV off (root mean square). Half of the valence offsets were within 0.38 eV, but 19 missed by over 1 eV, and the worst by 3.9 eV. Sorted afterwards, those with a face that is said to be made neutral by a partly filled plane, or with a warning of a field, did no better than predicting no change, and those with a gap of over 6 eV were about 1.2 eV off. The work and the dipole are unchecked. About a fifth of the library was added after this comparison: most of its magnets, ordered alloys and semimetals, every crystal of over 24 atoms, and those with Pr, Nd or a noble gas.", "properties": {"valence offset": {"bar": "missed, with a mean error in a change of 0.92 eV, against a bar of 0.35 and 1.76 for predicting no change", "least_change_taken_as_resolved": "0.95 eV"}, "conduction offset": {"bar": "missed, with a mean error in a change of 0.70 eV, against a bar of 0.35 and 1.42 for predicting no change", "least_change_taken_as_resolved": "0.95 eV"}}}, "known_limit": "Our DFT code often warns that a k-mesh, which is shifted off Γ, lacks the crystal's symmetry. For 107 bulk crystals with that warning, the HSE06 gaps were within 0.1 eV of VASP's. Its effect on the slabs is untested.", "warnings": ["Nothing tests how far the two crystals would react in time, or whether this interface could be grown. Other faces, endings or oxygen contents can give very different values."], "caution": "Some of these results are doubtful; see the notes after them.", "substrate": {"formula": "Li2CeN2", "space_group": "P-3m1", "lattice_lengths_A": [3.569, 3.569, 5.428], "face": "(10-11)", "cells_in_the_ending": 1, "outer_planes_before_relaxing": "Li, CeN at 0.6 Å, N at 1.0 Å, Li at 1.5 Å", "on_the_relaxed_bare_face": "each element's outermost atom lies at a depth of 0.0 Å for Li, 0.5 Å for N and 0.6 Å for Ce", "hse06_gap_eV": 2.68, "r2scan_rvv10_gap_without_spin_orbit_coupling_eV": 1.44, "spin_orbit_coupling_included": true, "bare_ionisation_energy_eV": 3.84, "bare_electron_affinity_eV": 1.16}, "film": {"formula": "BN", "space_group": "F-43m", "lattice_lengths_A": [3.611, 3.611, 3.611], "face": "(110)", "cells_in_the_ending": 1, "outer_planes_before_relaxing": "BN, BN at 1.3 Å, BN at 2.6 Å", "on_the_relaxed_bare_face": "each element's outermost atom lies at a depth of 0.0 Å for N and 0.2 Å for B", "note": "The lattice lengths are the unstrained crystal's, and the bare levels the strained film's.", "hse06_gap_eV": 5.79, "r2scan_rvv10_gap_without_spin_orbit_coupling_eV": 4.96, "spin_orbit_coupling_included": false, "bare_ionisation_energy_eV": 7.9, "bare_electron_affinity_eV": 2.11}, "fit": "5 cells of BN(110) on 2 of Li₂CeN₂(10-11), with [001] along [1-210], in 44.6 Å² and 200 atoms; the film is strained by −1.1% and −2.1% in the plane and +0.3% along its normal", "values": {"valence_offset_eV": -1.51, "conduction_offset_eV": 1.61, "work_of_separation_J_per_m2": 1.15, "shortest_distance_across_A": 1.45, "interface_dipole_eV": 2.56, "alignment": "straddling (type I), with the lower conduction edge in Li₂CeN₂ and the higher valence edge in Li₂CeN₂"}, "standard_errors": {}, "definitions": {"valence_offset_eV": "The film's valence edge less the substrate's.", "conduction_offset_eV": "The film's conduction edge less the substrate's.", "work_of_separation_J_per_m2": "The energy to part the interface into two relaxed slabs, with the film still strained.", "shortest_distance_across_A": "The shortest distance between an atom of the substrate and one of the film.", "interface_dipole_eV": "How far joining raises the film's levels against the substrate's, from where a common vacuum level puts them."}, "search": ["the learned potential PET-MAD, with D3's dispersion, relaxed 32 placings, and has a work of separation of 1.21 J/m² for this one", "Li₂CeN₂ ends, before relaxing and in one cell of its face, in Li, CeN at 0.6 Å, N at 1.0 Å, Li at 1.5 Å", "BN ends, before relaxing and in one cell of its face, in BN, BN at 1.3 Å, BN at 2.6 Å"], "other_endings": [], "bonding": "shortest distance across 1.45 Å (B–N, the film's atom first); contacts within 1.17 times their covalent radii and 0.7 Å of both atoms' shortest: B–N 2.2 per nm² at 1.45 Å, N–Li 4.5 per nm² at 2.10–2.18 Å, B–Li 2.2 per nm² at 2.32 Å, N–Ce 6.7 per nm² at 2.73–3.05 Å, B–Ce 4.5 per nm² at 2.98–3.22 Å", "structure": {"cell_A": [[3.569, 0.0, 0.0], [0.0, 12.494, 0.0], [0.0, 0.0, 51.2]], "symbols": "Li N Ce N Li Li N Ce N Li Li N Ce N Li Li N Ce N Li Li N Ce N Li Li N Ce N Li Li N Ce N Li Li N Ce N Li Li N Ce N Li Li N Ce N Li Li N Ce N Li Li N Ce N Li Li N Ce N Li Li N Ce N Li Li N Ce N Li Li N Ce N Li Li N Ce N Li Li N Ce N Li B N B N B N B N B N B N B N B N B N B N B N B N B N B N B N B N B N B N B N B N B N B N B N B N B N B N B N B N B N B N B N B N B N B N B N B N B N B N B N B N B N B N B N B N B N B N B N B N B N B N B N B N B N B N B N", "substrate_atoms": 90, "positions_from_the_learned_potential_A": [[1.78, 3.63, 6.81], [3.57, 5.0, 7.33], [0.01, 0.22, 7.45], [1.78, 1.85, 7.79], [3.57, 3.19, 8.25], [0.0, 5.16, 9.44], [0.0, 0.21, 9.83], [1.79, 1.8, 10.12], [3.57, 3.4, 10.42], [1.79, 4.7, 10.83], [3.57, 0.43, 12.04], [1.78, 1.73, 12.49], [0.0, 3.32, 12.77], [1.78, 4.9, 13.06], [0.0, 6.2, 13.5], [1.78, 1.96, 14.73], [0.0, 3.26, 15.18], [1.78, 4.85, 15.46], [1.78, 0.18, 15.74], [0.0, 1.48, 16.19], [3.57, 3.49, 17.42], [1.78, 4.79, 17.86], [1.78, 0.13, 18.15], [3.57, 1.71, 18.43], [1.78, 3.01, 18.88], [1.78, 5.02, 20.1], [1.78, 0.08, 20.55], [0.0, 1.66, 20.83], [1.78, 3.24, 21.12], [0.0, 4.54, 21.56], [1.78, 0.31, 22.79], [0.0, 1.6, 23.23], [1.78, 3.19, 23.52], [3.57, 4.77, 23.8], [1.78, 6.07, 24.25], [0.06, 1.8, 25.46], [1.81, 3.08, 25.84], [3.57, 4.7, 26.2], [0.06, 0.02, 26.44], [1.89, 1.31, 26.84], [1.94, 3.26, 28.06], [3.57, 4.61, 28.45], [0.14, 0.0, 28.88], [2.03, 1.43, 28.87], [0.26, 2.9, 29.65], [3.56, 9.88, 6.81], [1.78, 11.24, 7.33], [1.79, 6.47, 7.45], [3.57, 8.1, 7.79], [1.78, 9.44, 8.25], [1.79, 11.41, 9.44], [1.79, 6.46, 9.83], [0.0, 8.04, 10.12], [1.78, 9.64, 10.42], [0.0, 10.95, 10.83], [1.78, 6.68, 12.04], [0.0, 7.98, 12.49], [1.78, 9.56, 12.77], [3.57, 11.15, 13.06], [1.78, 12.45, 13.5], [3.57, 8.21, 14.73], [1.78, 9.51, 15.18], [0.0, 11.09, 15.46], [3.57, 6.43, 15.74], [1.78, 7.73, 16.19], [1.78, 9.74, 17.42], [0.0, 11.04, 17.86], [0.0, 6.38, 18.15], [1.78, 7.96, 18.43], [0.0, 9.26, 18.88], [3.57, 11.27, 20.1], [0.0, 6.32, 20.55], [1.78, 7.9, 20.83], [3.57, 9.49, 21.12], [1.78, 10.79, 21.56], [3.57, 6.55, 22.79], [1.78, 7.85, 23.23], [0.0, 9.43, 23.52], [1.78, 11.02, 23.8], [0.0, 12.32, 24.25], [1.74, 8.06, 25.46], [3.54, 9.33, 25.83], [1.78, 10.97, 26.18], [1.73, 6.26, 26.44], [3.5, 7.52, 26.81], [3.32, 9.45, 27.98], [1.81, 10.89, 28.43], [1.65, 6.28, 28.88], [3.42, 7.67, 28.82], [1.34, 9.24, 29.6], [1.97, 3.83, 44.16], [1.3, 5.08, 44.39], [0.37, 5.08, 43.14], [3.06, 3.83, 43.12], [2.15, 3.83, 41.8], [1.26, 5.08, 41.82], [0.37, 5.08, 40.54], [3.05, 3.83, 40.54], [2.16, 3.83, 39.26], [1.26, 5.08, 39.26], [0.37, 5.08, 37.98], [3.05, 3.83, 37.98], [2.16, 3.83, 36.7], [1.26, 5.08, 36.7], [0.37, 5.08, 35.42], [3.05, 3.83, 35.42], [2.16, 3.83, 34.17], [1.27, 5.08, 34.13], [0.39, 5.08, 32.85], [3.08, 3.83, 32.83], [1.99, 3.84, 31.81], [1.35, 5.1, 31.55], [1.97, 6.33, 44.16], [1.3, 7.58, 44.39], [0.37, 7.58, 43.14], [3.06, 6.33, 43.12], [2.15, 6.33, 41.8], [1.26, 7.58, 41.82], [0.37, 7.58, 40.54], [3.05, 6.33, 40.54], [2.16, 6.33, 39.26], [1.26, 7.58, 39.26], [0.37, 7.58, 37.98], [3.05, 6.33, 37.98], [2.16, 6.33, 36.7], [1.26, 7.58, 36.7], [0.37, 7.58, 35.42], [3.05, 6.33, 35.42], [2.16, 6.33, 34.18], [1.28, 7.58, 34.14], [0.4, 7.57, 32.86], [3.1, 6.33, 32.85], [2.03, 6.33, 31.85], [1.36, 7.57, 31.57], [1.97, 8.83, 44.16], [1.3, 10.08, 44.39], [0.37, 10.08, 43.14], [3.06, 8.83, 43.12], [2.15, 8.83, 41.8], [1.26, 10.08, 41.82], [0.37, 10.07, 40.54], [3.05, 8.83, 40.54], [2.16, 8.83, 39.26], [1.26, 10.07, 39.26], [0.37, 10.07, 37.98], [3.05, 8.83, 37.98], [2.16, 8.83, 36.7], [1.26, 10.07, 36.7], [0.37, 10.07, 35.42], [3.05, 8.83, 35.42], [2.16, 8.83, 34.18], [1.27, 10.08, 34.13], [0.39, 10.07, 32.85], [3.1, 8.82, 32.85], [2.02, 8.82, 31.85], [1.34, 10.05, 31.55], [1.97, 11.32, 44.16], [1.3, 0.08, 44.39], [0.37, 0.08, 43.14], [3.06, 11.32, 43.12], [2.15, 11.32, 41.8], [1.26, 0.08, 41.82], [0.37, 0.08, 40.54], [3.05, 11.32, 40.54], [2.16, 11.32, 39.26], [1.26, 0.08, 39.26], [0.37, 0.08, 37.98], [3.05, 11.32, 37.98], [2.16, 11.32, 36.7], [1.26, 0.08, 36.7], [0.37, 0.08, 35.42], [3.05, 11.32, 35.42], [2.16, 11.33, 34.17], [1.26, 0.08, 34.13], [0.37, 0.08, 32.84], [3.07, 11.32, 32.82], [1.99, 11.32, 31.8], [1.31, 0.07, 31.52], [1.97, 1.33, 44.16], [1.3, 2.58, 44.39], [0.37, 2.58, 43.14], [3.06, 1.33, 43.12], [2.15, 1.33, 41.8], [1.26, 2.58, 41.82], [0.37, 2.58, 40.54], [3.05, 1.33, 40.54], [2.16, 1.33, 39.26], [1.26, 2.58, 39.26], [0.37, 2.58, 37.98], [3.05, 1.33, 37.98], [2.16, 1.33, 36.7], [1.26, 2.58, 36.7], [0.37, 2.58, 35.42], [3.05, 1.33, 35.42], [2.15, 1.33, 34.16], [1.26, 2.58, 34.13], [0.37, 2.58, 32.85], [3.06, 1.33, 32.81], [1.98, 1.33, 31.76], [1.3, 2.6, 31.53]], "relaxed_positions_A": [[1.78, 3.63, 6.81], [3.57, 5.0, 7.33], [0.01, 0.22, 7.45], [1.78, 1.85, 7.79], [3.57, 3.19, 8.25], [0.0, 5.16, 9.44], [0.0, 0.21, 9.83], [1.79, 1.8, 10.12], [3.57, 3.4, 10.42], [1.79, 4.7, 10.83], [3.57, 0.43, 12.04], [1.78, 1.73, 12.49], [0.0, 3.32, 12.77], [1.78, 4.9, 13.06], [0.0, 6.2, 13.5], [1.78, 1.96, 14.73], [0.0, 3.26, 15.18], [1.78, 4.85, 15.46], [1.78, 0.18, 15.74], [0.0, 1.48, 16.19], [3.57, 3.49, 17.42], [1.78, 4.79, 17.86], [1.78, 0.13, 18.15], [3.57, 1.71, 18.43], [1.78, 3.01, 18.88], [1.78, 5.02, 20.1], [1.78, 0.08, 20.55], [0.0, 1.66, 20.83], [1.78, 3.24, 21.12], [0.0, 4.54, 21.56], [1.78, 0.31, 22.79], [0.0, 1.6, 23.23], [1.78, 3.19, 23.52], [3.57, 4.77, 23.8], [1.78, 6.07, 24.25], [0.05, 1.82, 25.57], [1.8, 3.05, 25.95], [3.54, 4.68, 26.22], [0.05, 0.05, 26.72], [1.88, 1.33, 27.11], [1.86, 3.36, 28.17], [3.51, 4.6, 28.51], [0.11, -0.24, 29.01], [2.03, 1.51, 29.33], [0.12, 3.0, 29.74], [3.56, 9.88, 6.81], [1.78, 11.24, 7.33], [1.79, 6.47, 7.45], [3.57, 8.1, 7.79], [1.78, 9.44, 8.25], [1.79, 11.41, 9.44], [1.79, 6.46, 9.83], [0.0, 8.04, 10.12], [1.78, 9.64, 10.42], [0.0, 10.95, 10.83], [1.78, 6.68, 12.04], [0.0, 7.98, 12.49], [1.78, 9.56, 12.77], [3.57, 11.15, 13.06], [1.78, 12.45, 13.5], [3.57, 8.21, 14.73], [1.78, 9.51, 15.18], [0.0, 11.09, 15.46], [3.57, 6.43, 15.74], [1.78, 7.73, 16.19], [1.78, 9.74, 17.42], [0.0, 11.04, 17.86], [0.0, 6.38, 18.15], [1.78, 7.96, 18.43], [0.0, 9.26, 18.88], [3.57, 11.27, 20.1], [0.0, 6.32, 20.55], [1.78, 7.9, 20.83], [3.57, 9.49, 21.12], [1.78, 10.79, 21.56], [3.57, 6.55, 22.79], [1.78, 7.85, 23.23], [0.0, 9.43, 23.52], [1.78, 11.02, 23.8], [0.0, 12.32, 24.25], [1.73, 8.07, 25.48], [3.52, 9.39, 25.9], [1.77, 10.97, 26.19], [1.71, 6.27, 26.47], [3.48, 7.48, 26.85], [3.29, 9.41, 27.99], [1.84, 10.88, 28.52], [1.62, 6.27, 28.89], [3.38, 7.7, 28.9], [1.34, 9.1, 29.65], [2.15, 3.98, 44.12], [1.49, 5.23, 44.35], [0.55, 5.23, 43.1], [3.25, 3.98, 43.08], [2.34, 3.98, 41.76], [1.45, 5.23, 41.77], [0.56, 5.23, 40.5], [3.23, 3.98, 40.5], [2.34, 3.98, 39.22], [1.45, 5.23, 39.22], [0.56, 5.23, 37.94], [3.23, 3.98, 37.94], [2.34, 3.98, 36.66], [1.45, 5.23, 36.66], [0.56, 5.23, 35.38], [3.23, 3.98, 35.38], [2.33, 3.96, 34.11], [1.44, 5.22, 34.1], [0.53, 5.22, 32.79], [3.22, 3.97, 32.78], [2.13, 3.96, 31.72], [1.49, 5.26, 31.52], [2.15, 6.48, 44.12], [1.49, 7.73, 44.35], [0.55, 7.73, 43.1], [3.25, 6.48, 43.08], [2.34, 6.48, 41.76], [1.45, 7.73, 41.77], [0.56, 7.72, 40.5], [3.23, 6.48, 40.5], [2.34, 6.48, 39.22], [1.45, 7.73, 39.22], [0.56, 7.72, 37.94], [3.23, 6.48, 37.94], [2.34, 6.48, 36.66], [1.45, 7.73, 36.66], [0.56, 7.72, 35.38], [3.23, 6.48, 35.38], [2.32, 6.47, 34.14], [1.44, 7.73, 34.1], [0.55, 7.73, 32.8], [3.25, 6.49, 32.82], [2.19, 6.48, 31.81], [1.51, 7.73, 31.56], [2.15, 8.98, 44.12], [1.49, 10.22, 44.35], [0.55, 10.22, 43.1], [3.25, 8.98, 43.08], [2.34, 8.98, 41.76], [1.45, 10.22, 41.77], [0.56, 10.22, 40.5], [3.23, 8.97, 40.5], [2.34, 8.97, 39.22], [1.45, 10.22, 39.22], [0.56, 10.22, 37.94], [3.23, 8.97, 37.94], [2.34, 8.97, 36.66], [1.45, 10.22, 36.66], [0.56, 10.22, 35.38], [3.23, 8.97, 35.38], [2.33, 8.98, 34.13], [1.44, 10.23, 34.1], [0.53, 10.24, 32.8], [3.25, 8.98, 32.82], [2.19, 8.98, 31.8], [1.48, 10.2, 31.52], [2.15, 11.47, 44.12], [1.49, 0.23, 44.35], [0.55, 0.23, 43.1], [3.25, 11.47, 43.08], [2.34, 11.47, 41.76], [1.45, 0.23, 41.77], [0.56, 0.23, 40.5], [3.23, 11.47, 40.5], [2.34, 11.47, 39.22], [1.45, 0.23, 39.22], [0.56, 0.23, 37.94], [3.23, 11.47, 37.94], [2.34, 11.47, 36.66], [1.45, 0.23, 36.66], [0.56, 0.23, 35.38], [3.23, 11.47, 35.38], [2.33, 11.49, 34.11], [1.46, 0.21, 34.08], [0.53, 0.29, 32.78], [3.22, 11.49, 32.78], [2.12, 11.5, 31.73], [1.39, 0.19, 31.38], [2.15, 1.48, 44.12], [1.49, 2.73, 44.35], [0.55, 2.73, 43.1], [3.25, 1.48, 43.08], [2.34, 1.48, 41.76], [1.45, 2.73, 41.77], [0.56, 2.73, 40.5], [3.23, 1.48, 40.5], [2.34, 1.48, 39.22], [1.45, 2.73, 39.22], [0.56, 2.73, 37.94], [3.23, 1.48, 37.94], [2.34, 1.48, 36.66], [1.45, 2.73, 36.66], [0.56, 2.73, 35.38], [3.23, 1.48, 35.38], [2.37, 1.48, 34.04], [1.46, 2.73, 34.09], [0.53, 2.68, 32.77], [3.28, 1.48, 32.85], [1.74, 1.51, 30.76], [1.37, 2.78, 31.41]], "largest_force_eV_per_A": 0.212}, "notes_on_the_results": {"warnings": ["Relaxation hadn't settled in the joined cell (0.21 eV/Å)."]}, "run_times": ["structure search with the learned potential PET-MAD and D3 (200 atoms): 584 s on 16 vCPUs (AMD EPYC).", "r²SCAN+rVV10 potentials and edges of a bulk crystal in our DFT code (5 atoms): 5 s on 16 vCPUs (Intel Xeon).", "HSE06 band edges of a bulk crystal in our DFT code (5 atoms): 19 s on 16 vCPUs (AMD EPYC).", "r²SCAN+rVV10 potentials and edges of a bulk crystal in our DFT code (2 atoms): 5 s on 16 vCPUs (AMD EPYC).", "HSE06 band edges of a bulk crystal in our DFT code (2 atoms): 6 s on 16 vCPUs (AMD EPYC).", "r²SCAN+rVV10 relaxation of a slab in our DFT code, 4 runs (90 to 200 atoms): 1,788 to 5,466 s each on 16 vCPUs (Intel Xeon).", "r²SCAN+rVV10 single point of a slab in our DFT code, 2 runs (90 to 200 atoms): 278 to 1,123 s each on 16 vCPUs (Intel Xeon).", "r²SCAN+rVV10 relaxation of a slab in our DFT code (110 atoms): 228 s on 16 vCPUs (Intel Xeon).", "r²SCAN+rVV10 single point of a slab in our DFT code (110 atoms): 41 s on 16 vCPUs (Intel Xeon)."]}